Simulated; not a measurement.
{"formula": "Fr6Zn2O5", "space_group": "Cm", "property": "relaxed structure and formation energy", "method": {"name": "r²SCAN+rVV10", "program": "dft", "known_error": "On compounds with a large volume per atom in our tests, it missed measured formation enthalpies by 0.06 eV per atom and volumes by 1.7% on average."}, "notes": ["The values with spin–orbit coupling rest on a further run, with no atom moved. All the others leave it out.", "The hull is built from a list of measured and predicted phases of these elements, in the same method. Most of those were relaxed by a learned potential and then loosely by DFT, which in a few left the potential's cell as it was.", "A label such as Fr1 counts that element's sites, in the structure's order.", "The formation energy is relative to bcc Fr (a calculated form, as the solid has never been made), hcp Zn and O₂ molecules.", "Our list of phases has no other structure of this formula, so none was compared.", "Nearly all the compounds of Fr from which the hull is built are copies of like elements' compounds, so a missing competing phase is likelier than usual.", "Francium has no stable isotope, so this crystal is radioactive.", "The gap of an oxide of Zn, Cd, In or tetravalent Sn in r²SCAN+rVV10 is often half the real one."], "values": {"formation_energy_eV_per_atom": -1.349, "energy_above_hull_meV_per_atom": 17, "band_gap_eV": 1.6, "gap_is_direct": false, "least_direct_gap_eV": 1.78, "density_g_per_cm3": 7.4, "volume_Å3_per_atom": 26.75, "magnetic_order": "none", "formation_energy_with_spin_orbit_eV_per_atom": -1.359, "band_gap_with_spin_orbit_eV": 1.59, "least_direct_gap_with_spin_orbit_eV": 1.77, "dimensions_of_bonding": 3, "is_polar": true, "nearest_neighbours_Å": {"Zn–O": 1.88, "Fr–O": 2.89}, "neighbours": {"Fr1": "4 O (2 at 3.01 and 2 at 3.45 Å) and 1 Zn at 3.31 Å [FrO₄, all to one side, with angles of 56, 65, 82 and 112°]", "Fr2": "5 O (2 at 3.07, 1 at 3.26 and 2 at 3.50 Å) and 1 Zn at 3.43 Å", "Fr3": "5 O at 2.99 to 3.22 Å", "Fr4": "4 O at 2.89 to 3.15 Å [FrO₄, with angles of 94 to 142°]", "Zn1 and Zn2": "3 O at 1.88 to 1.92 Å [ZnO₃ trigonal plane]", "O1": "2 Zn at 1.92 Å (157° apart) and 3 Fr (2 at 2.99 and 1 at 3.26 Å)", "O2 and O3": "1 Zn at 1.88 Å and 6 Fr at 2.89 to 3.50 Å"}, "shortest_distances_of_other_pairs_Å": {"Fr–Fr": 3.71, "Zn–Zn": 3.77}, "lowest_mixture_of_other_formulas": [{"formula": "Fr4ZnO3", "space_group": "P2_1/c", "share_of_atoms": 0.615, "formation_energy_eV_per_atom": -1.331, "structure_is_by_analogy": true}, {"formula": "Fr2ZnO2", "space_group": "P2_1/c", "share_of_atoms": 0.385, "formation_energy_eV_per_atom": -1.423, "structure_is_by_analogy": true}], "energy_above_that_mixture_meV_per_atom": 17}, "structure": {"cell": {"a": 7.574, "b": 12.47, "c": 7.423, "beta": 97.28}, "sites": [["Fr", "2a", 0, 0, 0], ["Fr", "2a", 0.2775, 0, 0.6159], ["Fr", "4b", 0.1285, 0.263, 0.3161], ["Fr", "4b", 0.1331, 0.2879, 0.8141], ["Zn", "2a", 0.4337, 0, 0.1384], ["Zn", "2a", 0.8229, 0, 0.5084], ["O", "2a", 0.5962, 0, 0.359], ["O", "4b", 0.3376, 0.1294, 0.0383], ["O", "4b", 0.4311, 0.3695, 0.5876]], "relaxed_in": "r²SCAN+rVV10", "before_relaxation": {"source": "a guess, made by putting other elements into another crystal's structure, with its cell estimated from like compounds, by learned potentials and a fit to DFT's volumes", "space_group": "Cm", "cell": {"a": 7.632, "b": 12.703, "c": 7.506, "beta": 96.46}, "sites": [["Fr", "2a", 0, 0, 0], ["Fr", "2a", 0.275, 0, 0.6261], ["Fr", "4b", 0.1253, 0.2635, 0.3311], ["Fr", "4b", 0.128, 0.2877, 0.828], ["Zn", "2a", 0.4274, 0, 0.1519], ["Zn", "2a", 0.8169, 0, 0.5235], ["O", "2a", 0.5841, 0, 0.3797], ["O", "4b", 0.3352, 0.1312, 0.0516], ["O", "4b", 0.4264, 0.3686, 0.6019]]}}, "notes_on_the_results": {"notes": ["DFT reaches this structure both by itself and after a learned potential has taken the relaxation's first steps. No distortion of lower symmetry was looked for, except any that an order of spins or orbitals brings, so the crystal may be unstable against one.", "Through its 3 O, each Zn shares a corner with 1 Zn (Zn–O–Zn 157°). That count leaves out Fr.", "The relaxed crystal is itself among the listed phases, one built by analogy with a form of Cs₆Zn₂O₅.", "No moments survive from a start with parallel spins.", "The band gap is indirect, from the zone-boundary point k = (0, 1, 0.5) to Γ. The least direct gap lies at Γ. Here k is in the reciprocal axes of the conventional cell."]}, "run_times": {"relaxation_and_ground_state": ["The learned potential PET-MAD, first guess at the structure, which DFT may not use (13 atoms): 13 s on 4 vCPUs (AMD EPYC).", "r²SCAN+rVV10 single point, 3 runs (13 atoms): from 71 s (16 k-points) to 3.5 min (30 k-points, spin-polarised) on 4 vCPUs (Intel Xeon), summing to 7.8 min.", "r²SCAN+rVV10 single point (13 atoms, 5×5×5 k-mesh): 42 s on 16 vCPUs (Intel Xeon).", "r²SCAN+rVV10 relaxation (13 atoms, 30 k-points, 8 steps): 2.3 min on 16 vCPUs (Intel Xeon).", "r²SCAN+rVV10 relaxation (13 atoms, 16 k-points, 7 steps): 5.2 min on 4 vCPUs (Intel Xeon).", "r²SCAN+rVV10 single point with band energies (13 atoms, 30 k-points, bands at 77 k-points): 64 s on 16 vCPUs (Intel Xeon).", "r²SCAN+rVV10 single point with band energies (13 atoms, 30 k-points, bands at 20 k-points): 1.7 min on 4 vCPUs (Intel Xeon).", "r²SCAN+rVV10+SOC single point with band energies (13 atoms, 16 k-points, bands at 10 k-points): 1.9 min on 16 vCPUs (Intel Xeon).", "Together these used 2.6 vCPU-hours."]}}